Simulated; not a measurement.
{"material": "Fdd2 Au₂O₃(010) on F-43m GaP(110)", "family": "junctions of semiconductors and insulators", "design": {"substrate": "GaP", "film": "Au2O3", "fit": 1}, "method": "One abrupt interface between two stoichiometric slabs in vacuum, at 0 K, with the film strained to the substrate. Indices are on the axes of each space group's standard setting. Each crystal was relaxed beforehand in r²SCAN+rVV10 in VASP. The learned potential PET-MAD ranked its faces and endings, and with D3 chose the arrangement, and but for magnetic metals and some other magnets set the film's thinning and inner displacements and each slab's far face, which DFT holds as they are. r²SCAN+rVV10 in our DFT code (PAW, 480 eV, dipole correction) relaxed up to 6 Å on each side of the interface, and the same atoms of each slab alone, for up to three pairs of endings. The values are those of the pair with the highest work of separation less the cost of its two cuts, which is the potential's less what the bare slabs gain in DFT. Band edges are those of the unstrained bulk crystals in HSE06, plus any spin–orbit shift from r²SCAN in VASP, lined up by the atoms' potentials in each slab's middle, and followed to the interface along any field there.", "check_against_measurements": {"summary": "The valence offsets were compared with published measurements on 103 pairs, whatever face was measured, and the conduction offsets on 40, many of them derived from measured gaps. They were 0.91 and 0.93 eV off (root mean square). Half of the valence offsets were within 0.38 eV, but 19 missed by over 1 eV, and the worst by 3.9 eV. Sorted afterwards, those with a face that is said to be made neutral by a partly filled plane, or with a warning of a field, did no better than predicting no change, and those with a gap of over 6 eV were about 1.2 eV off. The work and the dipole are unchecked. About a fifth of the library was added after this comparison: most of its magnets, ordered alloys and semimetals, every crystal of over 24 atoms, and those with Pr, Nd or a noble gas.", "properties": {"valence offset": {"bar": "missed, with a mean error in a change of 0.92 eV, against a bar of 0.35 and 1.76 for predicting no change", "least_change_taken_as_resolved": "0.95 eV"}, "conduction offset": {"bar": "missed, with a mean error in a change of 0.70 eV, against a bar of 0.35 and 1.42 for predicting no change", "least_change_taken_as_resolved": "0.95 eV"}}}, "known_limit": "Our DFT code often warns that a k-mesh, which is shifted off Γ, lacks the crystal's symmetry. For 107 bulk crystals with that warning, the HSE06 gaps were within 0.1 eV of VASP's. Its effect on the slabs is untested.", "warnings": ["Nothing tests how far the two crystals would react in time, or whether this interface could be grown. Other faces, endings or oxygen contents can give very different values."], "caution": "Some of these results are doubtful; see the notes after them.", "substrate": {"formula": "GaP", "space_group": "F-43m", "lattice_lengths_A": [5.434, 5.434, 5.434], "face": "(110)", "cells_in_the_ending": 1, "outer_planes_before_relaxing": "GaP, GaP at 1.9 Å", "on_the_relaxed_bare_face": "each element's outermost atom lies at a depth of 0.0 Å for P and 0.6 Å for Ga", "hse06_gap_eV": 2.21, "r2scan_rvv10_gap_without_spin_orbit_coupling_eV": 1.79, "spin_orbit_coupling_included": true, "bare_ionisation_energy_eV": 5.75, "bare_electron_affinity_eV": 3.54}, "film": {"formula": "Au2O3", "space_group": "Fdd2", "lattice_lengths_A": [10.542, 12.862, 3.847], "face": "(010)", "cells_in_the_ending": 1, "outer_planes_before_relaxing": "O, Au at 0.5 Å, O at 1.1 Å, Au at 1.6 Å", "on_the_relaxed_bare_face": "each element's outermost atom lies at a depth of 0.0 Å for O and 0.5 Å for Au", "note": "The lattice lengths are the unstrained crystal's, and the bare levels the strained film's.", "hse06_gap_eV": 2.5, "r2scan_rvv10_gap_without_spin_orbit_coupling_eV": 1.28, "spin_orbit_coupling_included": true, "bare_ionisation_energy_eV": 7.61, "bare_electron_affinity_eV": 5.11}, "fit": "2 cells of Au₂O₃(010) on 2 of GaP(110), with [001] along [1-10], in 41.8 Å² and 110 atoms; the film is strained by +3.1% and −0.1% in the plane and −0.7% along its normal", "values": {"valence_offset_eV": -1.26, "conduction_offset_eV": -0.97, "work_of_separation_J_per_m2": 3.02, "shortest_distance_across_A": 1.92, "interface_dipole_eV": 0.6, "alignment": "staggered (type II), with the lower conduction edge in Au₂O₃ and the higher valence edge in GaP"}, "standard_errors": {}, "definitions": {"valence_offset_eV": "The film's valence edge less the substrate's.", "conduction_offset_eV": "The film's conduction edge less the substrate's.", "work_of_separation_J_per_m2": "The energy to part the interface into two relaxed slabs, with the film still strained.", "shortest_distance_across_A": "The shortest distance between an atom of the substrate and one of the film.", "interface_dipole_eV": "How far joining raises the film's levels against the substrate's, from where a common vacuum level puts them."}, "search": ["the learned potential PET-MAD, with D3's dispersion, relaxed 32 placings, and has a work of separation of 3.02 J/m² for this one", "GaP ends, before relaxing and in one cell of its face, in GaP, GaP at 1.9 Å", "Au₂O₃ ends, before relaxing and in one cell of its face, in O, Au at 0.5 Å, O at 1.1 Å, Au at 1.6 Å"], "other_endings": [], "bonding": "shortest distance across 1.92 Å (O–Ga, the film's atom first); contacts within 1.17 times their covalent radii and 0.7 Å of both atoms' shortest: O–Ga 4.8 per nm² at 1.92–1.96 Å, Au–P 4.8 per nm² at 2.28–2.34 Å", "structure": {"cell_A": [[3.843, 0.0, 0.0], [0.0, 10.869, 0.0], [0.0, 0.0, 53.76]], "symbols": "Ga P Ga P Ga P Ga P Ga P Ga P Ga P Ga P Ga P Ga P Ga P Ga P Ga P Ga P Ga P Ga P Ga P Ga P Ga P Ga P O Au O Au O O Au O Au O O Au O Au O O Au O Au O O Au O Au O O Au O Au O O Au O Au O O Au O Au O O Au O Au O O Au O Au O O Au O Au O O Au O Au O O Au O Au O O Au O Au O", "substrate_atoms": 40, "positions_from_the_learned_potential_A": [[1.92, 2.34, 7.5], [3.84, 1.2, 6.9], [3.84, 0.0, 8.95], [1.92, 4.08, 9.04], [1.92, 2.7, 10.97], [3.84, 1.34, 10.93], [0.0, 0.0, 12.87], [1.92, 4.08, 12.87], [1.92, 2.72, 14.79], [0.0, 1.36, 14.79], [0.0, 0.0, 16.71], [1.92, 4.08, 16.71], [1.92, 2.72, 18.63], [0.0, 1.36, 18.63], [0.04, 0.04, 20.6], [1.88, 4.06, 20.54], [1.98, 2.69, 22.45], [0.02, 1.34, 22.56], [3.16, 10.84, 24.54], [2.46, 4.16, 24.25], [1.92, 7.77, 7.5], [3.84, 6.64, 6.9], [3.84, 5.44, 8.95], [1.92, 9.51, 9.04], [1.92, 8.14, 10.97], [3.84, 6.77, 10.93], [0.0, 5.43, 12.87], [1.92, 9.51, 12.87], [1.92, 8.15, 14.79], [0.0, 6.79, 14.79], [0.0, 5.43, 16.71], [1.92, 9.51, 16.71], [1.92, 8.15, 18.63], [0.0, 6.79, 18.63], [3.81, 5.42, 20.56], [1.96, 9.55, 20.51], [1.87, 8.12, 22.35], [3.84, 6.77, 22.45], [0.53, 5.5, 24.48], [1.3, 9.53, 24.15], [1.86, 1.81, 46.86], [3.2, 0.49, 46.33], [0.68, 9.91, 46.11], [1.49, 3.01, 45.37], [0.14, 1.56, 44.76], [1.18, 4.28, 43.75], [0.66, 0.31, 43.27], [1.88, 1.75, 42.69], [0.69, 3.2, 42.12], [1.22, 10.12, 41.66], [0.25, 1.96, 40.55], [1.65, 0.46, 40.09], [2.86, 9.89, 39.51], [3.58, 3.02, 38.92], [2.17, 1.53, 38.47], [3.14, 4.24, 37.36], [2.61, 0.31, 36.9], [3.82, 1.75, 36.32], [2.61, 3.19, 35.73], [3.14, 10.12, 35.28], [2.18, 1.96, 34.17], [3.57, 0.46, 33.71], [0.94, 9.89, 33.12], [1.65, 3.02, 32.54], [0.25, 1.53, 32.08], [1.21, 4.24, 30.98], [0.69, 0.3, 30.51], [1.91, 1.73, 29.92], [0.7, 3.17, 29.33], [1.22, 10.11, 28.87], [0.32, 1.94, 27.75], [1.68, 0.44, 27.29], [2.89, 9.89, 26.53], [3.31, 2.97, 26.08], [2.24, 1.35, 25.58], [3.78, 7.24, 46.86], [1.28, 5.92, 46.33], [2.6, 4.48, 46.11], [3.41, 8.45, 45.37], [2.06, 7.0, 44.76], [3.1, 9.71, 43.75], [2.58, 5.75, 43.27], [3.81, 7.18, 42.69], [2.61, 8.63, 42.12], [3.14, 4.68, 41.66], [2.18, 7.4, 40.55], [3.57, 5.9, 40.09], [0.94, 4.46, 39.51], [1.65, 8.46, 38.92], [0.25, 6.96, 38.47], [1.21, 9.68, 37.36], [0.69, 5.74, 36.9], [1.9, 7.18, 36.32], [0.69, 8.62, 35.73], [1.22, 4.68, 35.28], [0.25, 7.4, 34.17], [1.65, 5.9, 33.71], [2.86, 4.46, 33.12], [3.58, 8.46, 32.54], [2.17, 6.96, 32.08], [3.14, 9.68, 30.98], [2.61, 5.73, 30.53], [3.82, 7.17, 29.95], [2.6, 8.61, 29.38], [3.11, 4.65, 28.89], [2.12, 7.37, 27.88], [3.47, 5.93, 27.36], [0.67, 4.51, 26.46], [1.63, 8.38, 26.1], [0.21, 6.95, 25.69]], "relaxed_positions_A": [[1.92, 2.34, 7.5], [3.84, 1.2, 6.9], [3.84, 0.0, 8.95], [1.92, 4.08, 9.04], [1.92, 2.7, 10.97], [3.84, 1.34, 10.93], [0.0, 0.0, 12.87], [1.92, 4.08, 12.87], [1.92, 2.72, 14.79], [0.0, 1.36, 14.79], [0.0, 0.0, 16.71], [1.92, 4.08, 16.71], [1.92, 2.72, 18.63], [0.0, 1.36, 18.63], [0.03, 0.04, 20.59], [1.88, 4.07, 20.55], [1.96, 2.71, 22.47], [-0.01, 1.35, 22.56], [3.16, 10.85, 24.51], [2.48, 4.16, 24.28], [1.92, 7.77, 7.5], [3.84, 6.64, 6.9], [3.84, 5.44, 8.95], [1.92, 9.51, 9.04], [1.92, 8.14, 10.97], [3.84, 6.77, 10.93], [0.0, 5.43, 12.87], [1.92, 9.51, 12.87], [1.92, 8.15, 14.79], [0.0, 6.79, 14.79], [0.0, 5.43, 16.71], [1.92, 9.51, 16.71], [1.92, 8.15, 18.63], [0.0, 6.79, 18.63], [3.81, 5.42, 20.55], [1.96, 9.55, 20.52], [1.88, 8.14, 22.37], [3.86, 6.78, 22.46], [0.55, 5.5, 24.48], [1.29, 9.53, 24.19], [1.87, 1.81, 46.85], [3.21, 0.49, 46.32], [0.68, 9.91, 46.1], [1.5, 3.02, 45.35], [0.14, 1.56, 44.75], [1.19, 4.28, 43.73], [0.67, 0.32, 43.26], [1.89, 1.75, 42.68], [0.69, 3.2, 42.11], [1.22, 10.12, 41.65], [0.26, 1.97, 40.54], [1.66, 0.47, 40.08], [2.87, 9.89, 39.5], [3.58, 3.02, 38.91], [2.18, 1.53, 38.46], [3.14, 4.24, 37.35], [2.62, 0.31, 36.89], [3.83, 1.75, 36.31], [2.62, 3.19, 35.72], [3.14, 10.12, 35.26], [2.18, 1.97, 34.15], [3.58, 0.47, 33.7], [0.95, 9.89, 33.11], [1.66, 3.02, 32.53], [0.26, 1.53, 32.07], [1.22, 4.24, 30.96], [0.7, 0.3, 30.51], [1.91, 1.73, 29.92], [0.71, 3.16, 29.33], [1.23, 10.1, 28.88], [0.34, 1.93, 27.76], [1.69, 0.41, 27.3], [2.88, 9.86, 26.58], [3.31, 2.96, 26.11], [2.26, 1.34, 25.61], [3.79, 7.24, 46.85], [1.29, 5.92, 46.32], [2.6, 4.48, 46.1], [3.42, 8.45, 45.35], [2.06, 7.0, 44.75], [3.11, 9.71, 43.73], [2.59, 5.75, 43.26], [3.81, 7.18, 42.68], [2.62, 8.63, 42.11], [3.14, 4.68, 41.65], [2.18, 7.4, 40.54], [3.58, 5.9, 40.08], [0.95, 4.46, 39.5], [1.66, 8.46, 38.91], [0.26, 6.96, 38.46], [1.22, 9.68, 37.35], [0.7, 5.75, 36.89], [1.91, 7.19, 36.31], [0.7, 8.62, 35.72], [1.22, 4.68, 35.26], [0.26, 7.4, 34.15], [1.66, 5.9, 33.7], [2.87, 4.46, 33.11], [3.58, 8.46, 32.53], [2.18, 6.96, 32.07], [3.14, 9.68, 30.96], [2.61, 5.72, 30.53], [3.81, 7.17, 29.96], [2.6, 8.6, 29.38], [3.11, 4.65, 28.89], [2.12, 7.36, 27.9], [3.48, 5.92, 27.37], [0.66, 4.5, 26.5], [1.62, 8.37, 26.13], [0.21, 6.94, 25.7]], "largest_force_eV_per_A": 0.044}, "notes_on_the_results": {"warnings": ["Alone, the slab of Au₂O₃ has states deep in its gap, as a face that isn't fully reconstructed does. Its bare levels, the dipole and the work may therefore be far from a real surface's, and so may the line-up where the crystals hardly bond."]}, "run_times": ["structure search with the learned potential PET-MAD and D3 (110 atoms): 299 s on 16 vCPUs (Intel Xeon).", "r²SCAN+rVV10 potentials and edges of a bulk crystal in our DFT code, 2 runs (2 to 10 atoms): 3 to 10 s each on 16 vCPUs (AMD EPYC).", "HSE06 band edges of a bulk crystal in our DFT code, 2 runs (2 to 10 atoms): 8 to 13 s each on 16 vCPUs (AMD EPYC, Intel Xeon).", "r²SCAN+rVV10 relaxation of a slab in our DFT code, 3 runs (40 to 110 atoms): 51 to 352 s each on 16 vCPUs (AMD EPYC, Intel Xeon).", "r²SCAN+rVV10 single point of a slab in our DFT code, 3 runs (40 to 110 atoms): 17 to 129 s each on 16 vCPUs (AMD EPYC)."]}